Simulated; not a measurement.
{"property": "how strain changes a point defect's energies", "host": "hexagonal La2O3", "formula": "La2O3", "defect": "Si on a site of La paired with Y on a site of La", "symbol": "Si_La–Y_La", "method": "Plane-wave PAW DFT, in a supercell of 120 sites with one k-point away from Γ, Gaussian smearing of 0.01 eV and no symmetry, at 0 K and without vibrations, dispersion or spin–orbit coupling. Each charge starts from its own lowest site, structure and spin, which a search of many sites, rebonded shapes and random moves had found in r²SCAN and HSE06, without strain and with an older build. HSE06 relaxed the atoms to 0.005 eV/Å without strain, and to 0.01 at each strain of the series. DD-r²SCAN and r²SCAN each moved the atoms again, without strain. Each method has its own lattice and elastic constants, and its cutoff's middle is 510 eV in HSE06, 570 eV in DD-r²SCAN and 570 eV in r²SCAN. DD-r²SCAN is a dielectric-dependent global hybrid on r²SCAN, whose 22.5% of exact exchange is the inverse of r²SCAN's optical permittivity. Each relaxed cell was searched for lower electronic states. A strained one starts from the unstrained structure and magnetic order, so another form may come lower under strain. Dipoles come from the stress less the perfect supercell's, averaged over the defect's own symmetry. Charged formation energies have Kumagai and Oba's correction, with r²SCAN's static permittivity and its slope in the strain. Their dipoles take the band edge's own slope, in place of the program's estimated offset.", "known_error": "Against measurements, and as a share of their mean size, HSE06 missed the volumes of 12 dopants in Si, Ge, GaAs and diamond by 20% on average, the pressure shifts of 16 levels in Si, Ge, GaAs and InP by 19%, and the traceless dipoles of 6 defects in Si and diamond by 26%, with every clear sign right. Most of those levels' shifts are largely the band's own. No other host was checked, and so no oxide or nitride.", "definitions": "Strain and stress are positive in tension. The conventional cell's a lies along x and its b in the plane of x and y, and tensors are listed as xx, yy, zz, yz, xz and xy. The elastic dipole is minus the formation energy's slope in the strain, with the atoms' chemical potentials fixed. The relaxation volume is that energy's slope in the pressure, where 1 Å³ is 6.24 meV/GPa. It's the crystal's change of volume at a fixed number of sites. An atom's listed neighbours are only its nearest, and may leave out bonds that are over about a tenth longer. A charged defect's values depend on where its electrons go, and have the Fermi level tied to the valence band's top unless they name the conduction band. Where a strain splits either edge, dipoles and slopes take its mean, while the series takes the highest valence state and the lowest conduction one. In this host two valleys of the valence band's top are nearly level, so its slope is a blend of theirs. Under biaxial strain the crystal is a film on the named plane with a free face, and under uniaxial stress a bar along the named direction with free sides, both by linear elasticity. The values hold only for the printed form and its copies under the host's symmetry. Any form on an unlike site or along an unlike bond wasn't strained, though it can lie close in energy and have slopes of the other sign.", "notes": ["By the search it can also take the charge -1, at which it wasn't strained."], "host_crystal": {"space_group": "P-3m1", "a_b_c_Å": {"HSE06": [3.919, 3.919, 6.139], "DD-r²SCAN": [3.923, 3.923, 6.111], "r²SCAN": [3.935, 3.935, 6.127]}, "volume_per_atom_Å3": {"HSE06": 16.33, "DD-r²SCAN": 16.29, "r²SCAN": 16.43}, "bulk_modulus_GPa": {"HSE06": 117, "DD-r²SCAN": 121, "r²SCAN": 116}, "elastic_constants_in_HSE06_GPa": {"C11": 215, "C12": 127, "C13": 83, "C14": 35, "C24": -35, "C33": 138, "C44": 63, "C56": 35, "C66": 44}, "band_gap_eV": {"HSE06": 5.28, "DD-r²SCAN": 6.05, "r²SCAN": 4.23}, "gap_under_pressure_meV_per_GPa": {"HSE06": 5.2, "DD-r²SCAN": 3.0, "r²SCAN": 1.8}, "dipole_to_add_per_unit_charge_for_the_conduction_band_in_HSE06_eV": [3.6, 3.6, -1.3, 0.0, 0.0, 0.0]}, "states": [{"charge": 1, "net_spin_μB": 0, "structure_in_HSE06": {"point_group_within_0.1_Å": "m", "in_words": "One Y has 6 O at 2.22 to 2.48 Å, and lies 0.28 Å from a site of La, which in the perfect crystal has 7 neighbours at a mean 2.53 Å. One Si has 4 O at 1.63 to 1.67 Å, and lies 0.84 Å from a site of La, which in the perfect crystal has 7 neighbours at a mean 2.53 Å. The host's other largest moves are O by 0.80 Å, O by 0.65 Å, O by 0.65 Å and O by 0.44 Å.", "nearest_atoms_Å": ["Y 0.00 -1.14 -1.28", "Si 0.00 1.14 1.26", "O 0.00 -0.40 1.82", "O 1.39 1.99 1.50", "O -1.39 1.99 1.50", "O 0.00 0.97 -0.40", "O 1.75 -2.08 -0.28", "O -1.75 -2.08 -0.28", "O 0.00 -3.11 -2.51", "O 1.81 -0.01 -2.54", "O -1.81 -0.01 -2.54", "O 2.37 -0.09 3.71"]}, "Bader_charges_and_volumes_in_HSE06": "Y +2.24 e and 12.8 Å³; Si +3.27 e and 3.1 Å³; the perfect host's La +2.13 e and 18.6 Å³; the perfect host's O -1.42 e and 14.8 Å³", "elastic_dipole_eV": {"HSE06": [-15.4, -17.4, 2.8, 1.7, 0.0, 0.0], "DD-r²SCAN": [-18.2, -20.2, 1.5, 1.8, 0.0, 0.0], "r²SCAN": [-17.7, -19.6, 2.0, 1.8, 0.0, 0.0]}, "relaxation_volume_Å3": {"HSE06": -6.3, "DD-r²SCAN": -8.1, "r²SCAN": -7.7}, "relaxation_volume_with_the_Fermi_level_at_the_conduction_band_Å3": {"HSE06": -5.5, "DD-r²SCAN": -7.6, "r²SCAN": -7.4}, "slopes_of_the_formation_energy": {"meV_per_%_of_biaxial_strain": {"(0 0 1)": {"HSE06": 362, "DD-r²SCAN": 403, "r²SCAN": 398}}, "meV_per_%_of_strain_under_uniaxial_stress": {"[1 0 0]": {"HSE06": 61, "DD-r²SCAN": 78, "r²SCAN": 76}}}}], "agreement_of_the_methods": "Each of the defect's volumes and slopes has 3 methods. Of the 4 that aren't close to zero, they agree on every sign, and their range is a median 21% of the largest size.", "series_in_HSE06": {"hydrostatic_pressure": {"volume_change_%": [-1.5, 0.0, 1.5], "pressure_GPa": [1.81, 0.0, -1.7], "band_gap_eV": [5.284, 5.28, 5.272], "charge_+1": {"change_in_formation_energy_meV": [-76, 0, 47], "the_same_at_the_conduction_band_meV": [-72, 0, 39], "mean_distance_from_Y_to_its_6_nearest_O_Å": [2.329, 2.334, 2.337], "mean_distance_from_Si_to_its_4_nearest_O_Å": [1.65, 1.651, 1.652]}}, "biaxial_strain_on_(0 0 1)": {"strain_%": [-2.0, -1.0, 0.0, 1.0, 2.0], "stress_GPa": [-5.24, -2.52, 0.0, 2.3, 4.39], "volume_change_per_unit_strain": 0.79, "band_gap_eV": [5.377, 5.353, 5.28, 5.163, 5.05], "rise_of_the_valence_top_beyond_its_mean_slope_meV": [62, 15, 0, 29, 56], "charge_+1": {"change_in_formation_energy_meV": [-777, -374, 0, 354, 627], "the_same_at_the_conduction_band_meV": [-680, -301, 0, 238, 397], "mean_distance_from_Y_to_its_6_nearest_O_Å": [2.313, 2.323, 2.334, 2.344, 2.386], "mean_distance_from_Si_to_its_4_nearest_O_Å": [1.645, 1.648, 1.651, 1.654, 1.655]}}, "uniaxial_stress_along_[1 0 0]": {"strain_%": [-1.0, 0.0, 1.0], "stress_GPa": [-0.83, 0.0, 0.81], "volume_change_per_unit_strain": 0.13, "band_gap_eV": [5.257, 5.28, 5.249], "rise_of_the_valence_top_beyond_its_mean_slope_meV": [35, 0, 14], "charge_+1": {"change_in_formation_energy_meV": [-33, 0, 62], "the_same_at_the_conduction_band_meV": [-56, 0, 31], "mean_distance_from_Y_to_its_6_nearest_O_Å": [2.33, 2.334, 2.336], "mean_distance_from_Si_to_its_4_nearest_O_Å": [1.651, 1.651, 1.651]}}}, "run_times": ["HSE06 relaxation and search for lower states of the perfect supercell, in the DFT code (120 atoms): 48 s on one H200.", "HSE06 relaxation and search for lower states, in the DFT code (120 atoms): 33 s on one H100.", "HSE06 relaxations and searches for lower states under strain of the perfect supercell, in the DFT code, 3 runs (120 atoms): 49 to 87 s each on one H200.", "HSE06 relaxations and searches for lower states under strain, in the DFT code (120 atoms): 236 s on one H100.", "DD-r²SCAN relaxation and search for lower states of the perfect supercell, in the DFT code (120 atoms): 39 s on one H200.", "DD-r²SCAN relaxation and search for lower states, in the DFT code (120 atoms): 59 s on one H100.", "r²SCAN relaxation and search for lower states of the perfect supercell, in the DFT code (120 atoms): 177 s on 8 vCPUs (AMD EPYC).", "r²SCAN relaxation and search for lower states, in the DFT code (120 atoms): 330 s on 8 vCPUs (AMD EPYC 9755)."]}